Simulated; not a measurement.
{"film": "amorphous InGaZnO₄ (cooled at 270 K/ps)", "defect": "an added H₂ molecule", "series": "H₂ molecules in amorphous InGaZnO₄ (cooled at 270 K/ps), from site to site", "method": "Plane-wave PAW DFT in our DFT code, at the one k-point (¼, ¼, ¼) and at the film's own fixed lattice. r²SCAN found the structures, with the middle of a smooth cutoff at 330 eV in the searches and then at 540 eV. HSE06, DD-PBE0 and HISS are single points at those structures, at 510 eV. DD-PBE0 has 1/ε∞ = 0.279 of exact exchange, by the film's calculated ε∞, and HISS is a double range-separated hybrid. An even number of electrons was relaxed without spin, and then tested for a lower magnetic state in r²SCAN, but in the hybrids only at saddles with a narrow gap. \"HSE06, relaxed\" is no single point, but has each structure converged again in HSE06. At each charge DFT relaxed starting structures about the site, and for a full shell that stayed there a learned potential proposed more. The lowest form at the site was taken, which needn't be the lowest in the cell. Where hops were searched, it then settled, step by step, into any lower minimum that it reaches with its electrons kept, either over less than 0.2 eV or, if that minimum is no hop away, by a way no higher than its lowest hop. Values are for the settled form unless they say otherwise. Only intact H₂ was searched, and a split pair may lie lower. Its turning is treated as a harmonic vibration, which is crude in a wide void. A hop moves an O or H by over 1.5 Å to another site, or changes what an H is bonded to. It keeps any trapped electrons at every minimum and saddle on its way, and in r²SCAN has a barrier back of at least 0.15 eV. Its barrier is r²SCAN's highest saddle over the start, with no zero-point energy or correction for images. Where it has several, those within 0.1 eV of that one were tested too, and some lower ones, as where its prefactor is large. Its rate adds the waiting time over any of them that lengthens the wait by a quarter or more in some method. An untested one may still be the slowest. A rate is along that one way, and counts no time in any minimum but the start. A hop's end may fall further. A single hop may be undone, so these aren't the activation energies of diffusion. Climbing-image nudged elastic bands (NEBs) ran towards the likeliest neighbouring minima. A saddle was sought at each hump, and any that converged was relaxed down both sides, until saddles, or NEBs with no hump, joined the two ends, or a few rounds had run. The lowest hops found are given, with each sort of end in turn. Rates are from harmonic transition-state theory with quantum modes and no thermal expansion, times Skodje and Truhlar's tunnelling factor for a parabolic barrier. A prefactor is one saddle's rate divided by exp(−barrier/kT), so it includes the zero-point energy, which the barrier leaves out. Every method's rate has r²SCAN's prefactor, in which any other mode within 15 cm⁻¹ of zero counts as 15. The modes are the whole cell's, at the lower cutoff. Structures and charges are r²SCAN's. In, Ga and Zn count as bonded to O within 2.65, 2.35 and 2.5 Å, and to H within 2.45, 2.2 and 2.25. A bond to O is broken or made if it passes that by 0.15 Å on both sides. Coordinates are in Å from the O, the vacant site, the H or the middle of two H.", "film's_making": "The film is modelled by 8 cubic, periodic and stoichiometric cells of 168 atoms, with no surface and no hydrogen of their own. A learned potential cooled each from a melt, at 270 K/ps from 1,900 to 700 K, at no pressure. r²SCAN relaxed the cells to zero pressure, though a cube keeps a shear stress of about 1 GPa, and aged them: it put a vacancy (neutral, and +2) or a proton at each O, or a hydride beside each metal atom, relaxed, undid that and relaxed again, and kept any form that was over 0.04 eV lower with no O–O or metal–metal bond. A wider search can still find lower ones. A sputtered or ALD film isn't made so, and its structure may differ.", "known_errors": "At 34 sites r²SCAN's search was repeated with twice the effort and another seed. Of their 50 lowest barriers, 37 stayed within 0.05 eV. The rest moved by a median of 24%, and three several-fold, mostly as the defect began in another form. At the full cutoff and with opposite finite differences, 12 hops' r²SCAN prefactors moved by 0.08 of a decade (root mean square; 20%), but the harmonic approximation itself wasn't tested. Converged again in cells eight times as large, in r²SCAN at the lower cutoff, 61 barriers moved by 0.10 eV (root mean square; 12% of their mean), and most where the defect rearranges the film widely. Nine more had saddles whose filled level lay over r²SCAN's conduction edge or within 0.3 eV of it, and at least four of those ionised. Even with their electrons kept at the defect, the nine fell by 25% on average (17% in HSE06 at those structures), and two by over 75%. At the same structures, 31 r²SCAN barriers differed in VASP by 0.05 eV (root mean square; 6%). Against the RPA at the same structures, 36 barriers of defects with H were on average 12% lower in r²SCAN, and 7 to 8% in HSE06 and DD-PBE0, while HISS's scattered by 12%. For 24 of bare vacancies, the root mean square difference was 5% in HSE06 and DD-PBE0, 10% in r²SCAN and 14% in HISS.", "lab_check": "We found no measured barrier or rate that is known to be this defect's, so these values are unchecked. Models of films' anneals and transistors' drift that were built on like calculations have missed their tests against measurements.", "cell": {"atoms": "In24 Ga24 Zn24 O96", "side_Å": 13.06, "film's_density_g/cm³": 5.75}, "site": "cell 1, site 74, an O that was chosen beside its cell's widest void", "charges": [{"charge": "0", "start": {"hydrogen_is": "H₂", "hydrogen": [{"nearest_O_Å": 2.35, "other_H_Å": 0.749, "Bader_charge_e": 0.03}, {"nearest_O_Å": 2.472, "other_H_Å": 0.749, "Bader_charge_e": -0.04}]}, "search": "132 relaxations at neighbouring places, 93 NEBs and 95 saddles", "hops": [{"hop": "H₂ moves to another place", "saddles_on_the_way": 3, "at_the_highest": "a rearrangement on the way", "H_moves_Å": [3.21, 3.31], "film's_change": {"furthest_move": "O by 1.92 Å", "move_over_0.5_Å": "5 O, 2 In, 1 Zn and 1 Ga", "bonds_broken": "3 In–O and 3 Zn–O", "bonds_made": "2 In–O, 1 Ga–O and 2 Zn–O"}, "saddle": {"its_unstable_mode_moves_most": "O", "hydrogen": [{"nearest_O_Å": 2.295, "other_H_Å": 0.75, "Bader_charge_e": 0.04}, {"nearest_O_Å": 2.777, "other_H_Å": 0.75, "Bader_charge_e": -0.06}], "moving_O's_metals": "Ga at 1.84 Å (4 O), Zn at 1.88 Å (4 O), In at 2.05 Å (6 O)", "atoms_within_3.5_Å_of_the_moving_O_xyz": "O 0.00 0.00 0.00; Ga -0.19 -1.54 0.99; Zn -0.14 0.17 -1.87; In 0.78 1.69 0.86; Zn 2.40 -0.70 -0.58; O 0.30 -2.56 -0.41; O 0.67 2.20 -1.32; O 2.71 0.70 0.67; O 1.10 -1.46 2.32; O -1.62 -1.26 2.12; H -2.24 -1.72 -1.16; O 1.84 -0.23 -2.45; H -2.78 -1.47 -0.71; O 0.12 1.40 2.92; Zn -0.17 -0.45 3.38", "imaginary_wavenumber_cm⁻¹": 58}, "end": {"hydrogen_is": "H₂", "hydrogen": [{"nearest_O_Å": 2.681, "other_H_Å": 0.751, "Bader_charge_e": -0.05}, {"nearest_O_Å": 2.615, "other_H_Å": 0.751, "Bader_charge_e": 0.05}]}, "end_over_the_start_eV": {"r²SCAN": 0.01, "HSE06": -0.13, "DD-PBE0": -0.14, "HISS": -0.16, "HSE06, relaxed": -0.13}, "barrier_eV": {"r²SCAN": 0.28, "HSE06": 0.17, "DD-PBE0": 0.16, "HISS": 0.12, "HSE06, relaxed": 0.17}, "barrier's_range_across_methods": {"eV": 0.16, "percent_of_their_mean": 87}, "zero-point_change_eV": 0.02, "other_saddles_that_slow_it": [{"over_r²SCAN's_highest_eV": {"r²SCAN": -0.12, "HSE06": -0.16, "DD-PBE0": -0.16, "HISS": -0.15}, "imaginary_wavenumber_cm⁻¹": 77, "zero-point_change_eV": 0.02, "prefactor_THz": {"100 °C": 2.2, "250 °C": 2.5, "400 °C": 2.6}}, {"over_r²SCAN's_highest_eV": {"r²SCAN": -0.13, "HSE06": -0.16, "DD-PBE0": -0.16, "HISS": -0.12}, "imaginary_wavenumber_cm⁻¹": 66, "zero-point_change_eV": 0.02, "prefactor_THz": {"100 °C": 1.8, "250 °C": 2.0, "400 °C": 2.1}}], "rates": {"100 °C": {"prefactor_THz": 5.4, "log10_of_the_rate_per_second": {"r²SCAN": 8.9, "HSE06": 10.4, "DD-PBE0": 10.6, "HISS": 11.1, "HSE06, relaxed": 10.4}, "range_in_decades": 2.1, "H's_rate_over_D's": 1.0}, "250 °C": {"prefactor_THz": 6.2, "log10_of_the_rate_per_second": {"r²SCAN": 10.0, "HSE06": 11.1, "DD-PBE0": 11.2, "HISS": 11.5, "HSE06, relaxed": 11.1}, "range_in_decades": 1.5, "H's_rate_over_D's": 1.1}, "400 °C": {"prefactor_THz": 6.6, "log10_of_the_rate_per_second": {"r²SCAN": 10.5, "HSE06": 11.4, "DD-PBE0": 11.5, "HISS": 11.7, "HSE06, relaxed": 11.4}, "range_in_decades": 1.2, "H's_rate_over_D's": 1.1}}, "notes": ["Its rates, and H's over D's (in r²SCAN), count the other saddles given too, while the barrier and the prefactor beside them are those of r²SCAN's highest alone. A height over it is from single points at both saddles, as the search left them, with spin tested only at a narrow gap. Relaxed HSE06 takes HSE06's."]}, {"hop": "H₂ moves to another place", "saddles_on_the_way": 1, "H_moves_Å": [3.31, 2.75], "film's_change": {"furthest_move": "O by 0.26 Å"}, "saddle": {"its_unstable_mode_moves_most": "H", "hydrogen": [{"nearest_O_Å": 2.364, "other_H_Å": 0.747, "Bader_charge_e": -0.03}, {"nearest_O_Å": 2.375, "other_H_Å": 0.747, "Bader_charge_e": 0.02}], "atoms_within_3.5_Å_of_the_moving_H_xyz": "H 0.00 0.00 0.00; H -0.02 -0.26 -0.70; Zn 0.90 2.05 -0.61; O 1.34 1.53 1.21; Ga 0.44 -2.36 0.52; O 0.75 -1.43 2.03; Ga 0.84 0.29 2.51; O -0.91 -2.46 -0.77; O -0.40 1.85 -1.98; O 0.39 -1.27 -3.09; Ga -1.15 -2.00 -2.56; O -2.64 -0.85 -2.11", "imaginary_wavenumber_cm⁻¹": 247}, "end": {"hydrogen_is": "H₂", "hydrogen": [{"nearest_O_Å": 2.443, "other_H_Å": 0.753, "Bader_charge_e": -0.08}, {"nearest_O_Å": 2.233, "other_H_Å": 0.753, "Bader_charge_e": 0.06}]}, "end_over_the_start_eV": {"r²SCAN": 0.2, "HSE06": 0.2, "DD-PBE0": 0.19, "HISS": 0.16, "HSE06, relaxed": 0.21}, "barrier_eV": {"r²SCAN": 0.35, "HSE06": 0.34, "DD-PBE0": 0.34, "HISS": 0.33, "HSE06, relaxed": 0.35}, "barrier's_range_across_methods": {"eV": 0.02, "percent_of_their_mean": 7}, "zero-point_change_eV": 0.01, "rates": {"100 °C": {"prefactor_THz": 2.0, "log10_of_the_rate_per_second": {"r²SCAN": 7.6, "HSE06": 7.7, "DD-PBE0": 7.8, "HISS": 7.9, "HSE06, relaxed": 7.6}, "range_in_decades": 0.3, "H's_rate_over_D's": 1.3}, "250 °C": {"prefactor_THz": 2.2, "log10_of_the_rate_per_second": {"r²SCAN": 9.0, "HSE06": 9.0, "DD-PBE0": 9.1, "HISS": 9.2, "HSE06, relaxed": 9.0}, "range_in_decades": 0.2, "H's_rate_over_D's": 1.3}, "400 °C": {"prefactor_THz": 2.3, "log10_of_the_rate_per_second": {"r²SCAN": 9.7, "HSE06": 9.8, "DD-PBE0": 9.9, "HISS": 9.9, "HSE06, relaxed": 9.7}, "range_in_decades": 0.2, "H's_rate_over_D's": 1.4}}}, {"hop": "from H₂ to one H on metal and a hydroxyl", "saddles_on_the_way": 3, "H_moves_Å": [3.09, 2.65], "film's_change": {"furthest_move": "O by 1.69 Å", "move_over_0.5_Å": "2 O", "bonds_broken": "1 In–O and 1 Zn–O", "bonds_made": "1 In–O"}, "saddle": {"its_unstable_mode_moves_most": "H", "hydrogen": [{"nearest_O_Å": 2.273, "its_metals": "In at 2.15 Å (5 O)", "other_H_Å": 0.984, "Bader_charge_e": -0.42}, {"nearest_O_Å": 1.29, "next_O_Å": 2.69, "between_those_O_Å": 3.17, "nearest_O's_metals": "Ga at 1.90 Å (4 O), Zn at 1.99 Å (4 O), In at 2.17 Å (6 O)", "other_H_Å": 0.984, "Bader_charge_e": 0.4}], "atoms_within_3.5_Å_of_the_moving_H_xyz": "H 0.00 0.00 0.00; H -0.86 0.42 0.24; O 1.15 -0.51 -0.26; O 0.80 2.38 0.97; Ga 1.47 -2.20 0.56; In 2.57 0.97 0.44; In -1.20 2.53 0.04; Zn 1.65 -0.68 -2.18; O 0.18 -2.11 1.86; O -0.43 2.14 -1.90; Ga 0.20 1.60 2.62; In -1.81 -1.58 2.08; O 2.41 1.33 -1.71; O 1.98 0.68 2.52; O -2.80 -1.74 0.08; O -0.74 0.14 3.36", "imaginary_wavenumber_cm⁻¹": 920}, "end": {"hydrogen_is": "one H on metal and a hydroxyl", "hydrogen": [{"nearest_O_Å": 2.765, "its_metals": "In at 1.82 Å (5 O)", "other_H_Å": 2.02, "Bader_charge_e": -0.45}, {"nearest_O_Å": 0.977, "next_O_Å": 2.66, "between_those_O_Å": 2.77, "nearest_O's_metals": "Ga at 1.96 Å (4 O), Zn at 2.04 Å (4 O), In at 2.24 Å (6 O)", "other_H_Å": 2.02, "Bader_charge_e": 0.6}]}, "end_over_the_start_eV": {"r²SCAN": 0.16, "HSE06": 0.05, "DD-PBE0": 0.05, "HISS": 0.11, "HSE06, relaxed": 0.05}, "barrier's_range_across_methods": {"eV": 0.19, "percent_of_their_mean": 31}, "zero-point_change_eV": -0.06, "rates": {"100 °C": {"prefactor_THz": 35.0, "log10_of_the_rate_per_second": {"r²SCAN": 5.9, "HSE06": 5.9, "DD-PBE0": 5.5, "HISS": 3.3, "HSE06, relaxed": 5.8}, "range_in_decades": 2.6, "H's_rate_over_D's": 3.4}, "250 °C": {"prefactor_THz": 12.0, "log10_of_the_rate_per_second": {"r²SCAN": 7.6, "HSE06": 7.6, "DD-PBE0": 7.3, "HISS": 5.8, "HSE06, relaxed": 7.5}, "range_in_decades": 1.8, "H's_rate_over_D's": 2.6}, "400 °C": {"prefactor_THz": 6.3, "log10_of_the_rate_per_second": {"r²SCAN": 8.6, "HSE06": 8.6, "DD-PBE0": 8.3, "HISS": 7.1, "HSE06, relaxed": 8.5}, "range_in_decades": 1.4, "H's_rate_over_D's": 2.3}}}]}], "note_on_the_runs": "A run of rough relaxations has up to four, with the time of all and the steps of the longest.", "run_times": ["rough r²SCAN relaxations of a search, in our DFT code, 36 runs (170 atoms): 138 to 912 s each on 8 vCPUs (AMD EPYC, Intel Xeon).", "rough r²SCAN bands, with their saddles and descents, in our DFT code, 93 runs (170 atoms): 115 to 2,617 s each on 8 vCPUs (AMD EPYC, Intel Xeon).", "r²SCAN saddle search and single point, in our DFT code, 3 runs (170 atoms): 290 to 315 s each on 8 vCPUs (AMD EPYC).", "single points in HSE06, DD-PBE0, HISS, with the search for lower states, in our DFT code, 6 runs (170 atoms): 39 to 50 s each on one H200.", "HSE06 saddle search and single point, in our DFT code, 3 runs (170 atoms): 29 to 32 s each on one H200.", "r²SCAN relaxation and single point, in our DFT code, 3 runs (170 atoms): 237 to 316 s each on 8 vCPUs (AMD EPYC).", "HSE06 relaxation and single point, in our DFT code, 3 runs (170 atoms): 25 to 34 s each on one H200.", "the whole cell's rough r²SCAN force constants, by finite differences, in our DFT code, 4 runs (170 atoms): 174 to 224 s each on one H200.", "the whole cell's rough r²SCAN force constants, by finite differences, in our DFT code, 2 runs (170 atoms): 186 to 189 s each on one H100.", "single points in r²SCAN, HSE06, DD-PBE0, HISS, with the search for lower states, in our DFT code, 3 runs (170 atoms): 42 s each on one H100."]}